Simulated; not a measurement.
{"reaction": "Ti(CH3)Cl3 + (CH3)2NNH2 → Ti(CH3N(CH3)NH)Cl3 + CH4", "what": "Protolysis in the gas: the CH3N(CH3)NH of (CH3)2NNH2 takes the place of CH3 on Ti, and that leaves with its H.", "about": "One reaction of two uncharged molecules in the gas. The first is a precursor for atomic layer or chemical vapour deposition, a fragment of one or the product of its earlier exchanges, and the other a co-reactant, etchant, by-product or radical that it may meet. Such reactions run where doses overlap, and are only analogues of those on a surface. The reaction was listed by rule, so the same pair may react faster in another way, and its molecules may never have been made. Each is taken as a monomer, though some, such as BH3 and many of Al's, dimerise. Formulas show which atoms are joined, and no multiple bonds.", "method": {"program": "PySCF 2.15.1, in Gaussian basis sets with density fitting. Elements beyond Kr have scalar-relativistic core potentials, and lighter ones no relativity.", "search": "The learned potential OrbMol-v2 searched each molecule's shapes, conformers and spins. It sought the path from random guesses with the bonds half made, and by drawing the free molecules together, and followed each saddle down on both sides. Isomers of one complex are taken to interconvert freely.", "structures": "The lowest few forms of each molecule and the lowest path's saddles were relaxed in ωB97X-D3(BJ), in def2-TZVP with def2-SVP on C and H. So were that path's intermediates, and the reactants' complex and the deepest one where the potential binds them by over 34 kJ/mol, in one whole spin. That functional also gave the harmonic vibrations (by finite differences), the dipoles, the Mayer bond orders and the Hirshfeld charges, whose free atoms are spherical, spin-restricted Hartree–Fock ones.", "energies": "Single points on those structures in def2-TZVPD, with no counterpoise correction. ωB97M-V is the main method, and each molecule has the spin that is lowest in it. Open shells are unrestricted, and so is a singlet saddle, pair's complex or molecule with a partly filled d shell, where ωB97X-D3(BJ) finds that lower. Those states were tested for stability only in that functional, from which the others start. The d⁰ molecules of Cr, Ru and Os were tested too, unless a doubt says otherwise, but are taken as open shells only where all four functionals prefer that by 8 kJ/mol or more, since exact exchange favours it. Other singlet molecules are restricted and untested. r²SCAN has no exact exchange, and usually puts barriers too low. Spin–orbit coupling is left out, but for the levels of free O, OH and halogen atoms, which are from separate first-order PBE0 runs in our DFT code.", "CCSD(T)": "On restricted Hartree–Fock orbitals with a frozen core, in def2-TZVPP, plus MP2's change on going to def2-QZVPP. It isn't extrapolated to a complete basis. Transition metals' outer s and p shells, and the d shells of Ga to Br and In to I, are correlated in these valence bases with no counterpoise correction, which overbinds their saddles and complexes (by up to 26 kJ/mol, or 39%, in a few tests in MP2).", "thermal_terms": "Ideal gases at 1 bar, of rigid rotors with unscaled harmonic vibrations, each in one conformer. The entropy of modes under about 100 cm⁻¹ is damped by Grimme's formula. All the methods share these terms.", "rates": "Transition-state theory from the free reactants over each saddle, with Eckart's tunnelling. That is in series with their meeting, as hard spheres 5 Å across, and with the products' parting, by detailed balance with such a meeting (or for a single product, with its falling apart at kT/h). They're forward rates, in the limit of high pressure, with any complex in a steady state. An error of 10 kJ/mol changes one eightfold at 300 °C. The shared entropies' error can be tenfold too, and isn't in the spread."}, "known_errors": ["Against measurements on small molecules, ωB97M-V missed three of our five marks. Its reaction enthalpies are off by 7 kJ/mol on average (8%) in 27 cases with no transition metal, which passed, and by 20 (24%) in 14 with one, which missed. Its 16 rates of abstraction are off threefold on average, which passed. Its 12 other rates are off twentyfold, and their changes between like cases by 106%, which missed. The worst are its only two of transition metals: Ti(NMe2)4 with NH3 is ten million times too slow, for no known reason, and Fe(CO)4 with H2, which changes spin, 20,000 times too fast. Its 20 activation energies are off by 7 kJ/mol (42%), which missed. In that order CCSD(T), which lacks that Ti case, is off by 6%, 16%, elevenfold, eightfold and 21%. Four more cases have no calculated rate. Nearly all the rates are of silanes and germanes, and none is of Mo, W, Ru, Rh or Ir, nor of an exchange between centres, a silylation, an addition to an oxo or a transfer of O.", "In 47 random cases with a rate, most of them small, a separate search from other random starts gave one over ten times higher in 1 (2%), by 300,000 times, and over ten times lower in 2.", "DFT refines only the potential's lowest saddle for a stage, unless that fails. "], "molecules": {"Ti(CH3)Cl3": {"spin": "singlet", "reacting_bonds": ["Ti–C 2.01 Å, order 1.20"], "dipole_D": 1.74, "symmetry_number": 3}, "(CH3)2NNH2": {"spin": "singlet", "reacting_bonds": ["H–N 1.01 Å, order 0.99"], "dipole_D": 1.7, "symmetry_number": 1}, "Ti(CH3N(CH3)NH)Cl3": {"spin": "singlet", "reacting_bonds": ["Ti–N 1.83 Å, order 1.03; summed over that group's 2 donor atoms, 1.42"], "dipole_D": 6.47, "symmetry_number": 1}, "CH4": {"spin": "singlet", "reacting_bonds": ["H–C 1.10 Å, order 1.00"], "dipole_D": 0.0, "symmetry_number": 12}}, "reaction_enthalpy_at_298_K_kJ_mol": {"ωB97M-V": -161.6, "PW6B95-D3(BJ)": -169.9, "PBE0-D3(BJ)": -165.3, "r²SCAN-D4": -170.9, "CCSD(T)": -174.6, "range": "13.0 kJ/mol, 8% of their mean size", "signs": "agree"}, "of_which_zero_point_kJ_mol": -1.3, "reaction_entropy_at_298_K_J_mol_K": -40.5, "ωB97M-V_reaction_free_energy_at_1_bar_kJ_mol": {"100 °C": -146.1, "200 °C": -141.4, "300 °C": -136.7, "400 °C": -131.8}, "paths": [{"whole_spin": "singlet", "tries": 128, "path": "The lowest found. A lower one may exist.", "stages": [{"saddle_between": "the reactants' complex and the products' complex, by descents on the potential, whose saddle is like this one", "imaginary_mode_cm-1": "1388i", "enthalpy_over_the_free_reactants_at_298_K_kJ_mol": {"ωB97M-V": 41.7, "PW6B95-D3(BJ)": 33.3, "PBE0-D3(BJ)": 25.4, "r²SCAN-D4": 22.1, "CCSD(T)": 28.1, "range": "19.6 kJ/mol, 65% of their mean size", "signs": "agree"}, "of_which_zero_point_kJ_mol": -1.7, "entropy_at_298_K_J_mol_K": -193.9, "parting": ["Ti–C 2.33 Å, order 0.69", "H–N 1.20 Å, order 0.45"], "forming": ["Ti–N 2.05 Å, order 0.56; summed over that group's 2 donor atoms, 0.98", "H–C 1.49 Å, order 0.38"], "other_bonds_between_the_two": ["Ti–H 1.99 Å, order 0.17"], "charge_on_the_first_reactants_atoms_e": -0.35, "structure_Å": "Ti 0.00 0.00 0.00; C -0.76 -0.74 -2.08; H -1.37 -0.17 -2.81; H -1.48 -1.37 -1.53; H -0.08 -1.41 -2.62; Cl 0.71 0.83 1.97; Cl -2.12 0.60 0.34; Cl 0.73 -2.10 0.23; C 2.44 0.13 -2.08; H 1.75 -0.55 -2.59; H 3.25 -0.46 -1.64; H 2.84 0.86 -2.80; N 1.74 0.83 -0.98; C 2.66 1.74 -0.29; H 3.15 2.40 -1.03; H 2.11 2.34 0.44; H 3.42 1.15 0.23; N 0.53 1.44 -1.36; H -0.14 0.60 -1.89; H 0.47 2.45 -1.28"}], "lowest_complexes_found": [{"what": "the reactants' complex", "enthalpy_over_the_free_reactants_at_298_K_kJ_mol": {"ωB97M-V": -67.0, "PW6B95-D3(BJ)": -65.2, "PBE0-D3(BJ)": -63.4, "r²SCAN-D4": -61.1, "range": "5.9 kJ/mol, 9% of their mean size", "signs": "agree"}, "entropy_at_298_K_J_mol_K": -187.8, "parting": ["Ti–C 2.04 Å, order 1.19", "H–N 1.02 Å, order 0.97"], "forming": ["Ti–N 2.38 Å, order 0.34", "H–C 3.38 Å, order 0.00"], "charge_on_the_first_reactants_atoms_e": -0.22}]}], "rates": {"°C": [100, 200, 300, 400], "log10_rate_constant_cm3_per_molecule_and_s": {"ωB97M-V": [-21.8, -20.7, -19.9, -19.3], "PW6B95-D3(BJ)": [-20.7, -19.8, -19.1, -18.6], "PBE0-D3(BJ)": [-19.6, -18.9, -18.4, -18.0], "r²SCAN-D4": [-19.2, -18.6, -18.1, -17.8], "CCSD(T)": [-20.0, -19.2, -18.6, -18.2], "range": [2.6, 2.1, 1.8, 1.5]}, "ωB97M-V_log10_chance_per_collision": [-12.4, -11.3, -10.5, -9.9], "ωB97M-V_limited_at_300_°C_by": "a saddle", "ωB97M-V_tunnelling_factor_at_the_highest_saddle": [3.9, 2.2, 1.7, 1.5]}, "run_times": ["search over shapes, conformers and spins, with the learned potential OrbMol-v2, 4 runs (5 to 15 atoms): 9 to 72 s each on 4 vCPUs (AMD EPYC, Intel Xeon).", "ωB97X-D3(BJ) relaxations and vibrations, and single points in four functionals, in PySCF, 2 runs (8 to 15 atoms): 237 to 1,495 s each on 8 vCPUs (AMD EPYC).", "ωB97X-D3(BJ) relaxations and vibrations, and single points in four functionals, in PySCF, 2 runs (5 to 12 atoms): 15 to 291 s each on 4 vCPUs (AMD EPYC).", "search for a reaction's path, with the learned potential OrbMol-v2, 2 runs (20 atoms): 614 to 915 s each on 16 vCPUs (AMD EPYC).", "ωB97X-D3(BJ) saddle search and vibrations, and single points in four functionals, in PySCF (20 atoms): 1,130 s on 16 vCPUs (AMD EPYC).", "ωB97X-D3(BJ) relaxation of a complex, its vibrations, and single points in four functionals, in PySCF (20 atoms): 1,302 s on 16 vCPUs (AMD EPYC).", "CCSD(T) in a triple-zeta basis, and MP2 in that and a quadruple-zeta one, in PySCF, 2 runs (15 to 20 atoms): 4,066 to 10,490 s each on 32 vCPUs (AMD EPYC, Intel Xeon).", "CCSD(T) in a triple-zeta basis, and MP2 in that and a quadruple-zeta one, in PySCF, 2 runs (8 to 12 atoms): 357 to 796 s each on 8 vCPUs (AMD EPYC).", "CCSD(T) in a triple-zeta basis, and MP2 in that and a quadruple-zeta one, in PySCF (5 atoms): 7 s on 4 vCPUs (AMD EPYC)."]}